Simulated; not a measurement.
{"title": "F dissolved in RuTi, between its sites and at its vacancies", "series": ["F in intermetallic compounds, at vacancies", "F in intermetallic compounds, between the sites", "Light impurities in RuTi, at Ru vacancies", "Light impurities in RuTi, at Ti vacancies", "Light impurities in RuTi, between the sites"], "method": "Plane-wave PAW DFT in VASP 6.6.1, in a neutral periodic cell of the ideal crystal, of fixed size, with no spin–orbit coupling. The supercells have no spin, though PBEsol tested the guest's main structures for a moment. The learned potentials PET-OMat-S 1.0 and PET-MAD-S 1.6 proposed structures and shaped the optimiser's steps, and give none of the values. r²SCAN relaxed them with quicker settings: a coarse 2×2×2 k-mesh, a smearing of 0.2 eV, a cutoff of 400 eV, and softer PAW datasets, some with fewer semicore shells. Those also gave the guest's force constants, by central differences with the host held still. Its final energies are single points at 500 eV, with the recommended or harder datasets, on a 5×5×5 mesh in the coarse mesh's density (Harris's energy), extrapolated from a smearing of 0.1 eV to none. For those each structure was given any symmetry that it had within 0.1 Å, and stretched to those datasets' lattice, which was relaxed at 800 eV. r²SCAN+rVV10, PBEsol and RPBE gave single points at those structures on the coarse mesh, stretched to each one's own lattice (for r²SCAN+rVV10 only to first order, by the pressure), and take r²SCAN's correction for the mesh and its force constants. Each relaxed its own gases and elements.", "search": "Each potential relaxed the guest from starts all over the crystal and within 2.8 Å of each vacancy, and shook the lowest forms. Forms with a neighbour of another element in the vacancy, and the guest at that neighbour's site, were also sought. r²SCAN screened the unlike low ones by single points, and relaxed the likeliest. A lower form can be missed, and the guest meets no other defect or guest. Twenty random cases were searched again, harder and from another seed but with the same potentials. They gave no lower interstitial, and one trap that was 0.04 eV lower. ", "definitions": "A solution energy is that of putting one guest atom in the crystal, in the lowest form found, and is positive where that costs energy. It's static unless it has the zero-point energies, of the guest and the gas alone. At a vacancy the guest may take the empty site or lie beside it, and the removed atom joins its own pure element (hexagonal close-packed Ru; hexagonal close-packed Ti), so those energies are lower in a crystal that is poor in that element, and the sites are not for one equilibrium. A binding energy is that gained when an interstitial guest meets a vacancy that is already there. A solubility is the guests per host atom in equilibrium with 1 bar of each named gas, for an ideal gas and guests that don't meet. Above about −2 it only says how far the guest's activity must fall for the solution to be dilute, and any compound that the guest forms with the host would cap it. Values at a temperature count the guest's own harmonic vibrations and its equivalent places, but not the host's vibrations, expansion, melting or changes of phase, which can be worth a decade or two. A relaxation volume is the defect's swelling of the crystal at a fixed shape: the rise in the cell's pressure times its volume, over the bulk modulus for an even scaling of the perfect crystal. A free crystal's can differ much where the crystal is anisotropic or its atoms shift under pressure, and a small one even in sign. The strain energy is roughly what the even swelling would release, and hasn't been taken off.", "known_errors": "We found no sound measurement for this sort of guest and host, so these values are unchecked. In tests, a still finer mesh moved solution and binding energies by up to 0.07 eV (6%) in eight cases, harder datasets at 600 eV by up to 0.04 eV (1%) in six, and a self-consistent density moved five solution energies by up to 0.03 eV (1%). Seventeen metals' vacancies were within 3% of a second program's. The fine mesh's own correction can be 0.6 eV (20 to 60%), so the other methods, which borrow it, aren't wholly independent. The cell's size wasn't tested. Relaxation volumes come from the coarse mesh, and were up to 12% off for five interstitials, and probably about 20% for copper's vacancy, though one doubtful test gave 50%.", "host": {"name": "RuTi", "structure": "CsCl type", "space_group": "Pm-3m (221)", "r²SCAN lattice constants, Å": [3.072, 3.072, 3.072], "r²SCAN bulk modulus, under a uniform stretch with no relaxation, GPa": 229, "supercell": "108 sites, about 13 Å or more from their images", "formation energy, eV per atom": {"r²SCAN": -0.85, "r²SCAN+rVV10": -0.85, "PBEsol": -0.75, "RPBE": -0.74}, "r²SCAN mean Bader charges, e": {"Ru": -1.43, "Ti": 1.43}}, "forms": {"as an interstitial": {"solution energy, eV": {"from F₂ gas": {"static": {"r²SCAN": 0.62, "r²SCAN+rVV10": 0.6, "PBEsol": 0.95, "RPBE": 1.15}, "with zero-point energies": {"r²SCAN": 0.64, "r²SCAN+rVV10": 0.62, "PBEsol": 0.98, "RPBE": 1.18}}, "from HF, leaving H₂": {"static": {"r²SCAN": 3.44, "r²SCAN+rVV10": 3.42, "PBEsol": 3.75, "RPBE": 3.85}, "with zero-point energies": {"r²SCAN": 3.38, "r²SCAN+rVV10": 3.36, "PBEsol": 3.7, "RPBE": 3.8}}}, "agreement": "r²SCAN, r²SCAN+rVV10, PBEsol and RPBE put the static solution energy from F₂ gas from 0.60 to 1.15 eV, a spread of 89% of r²SCAN's value.", "log₁₀ of the solubility in this form": {"under F₂": {"100 °C": {"r²SCAN": -12.3, "r²SCAN+rVV10": -12.1, "PBEsol": -16.9, "RPBE": -19.6}, "400 °C": {"r²SCAN": -8.4, "r²SCAN+rVV10": -8.3, "PBEsol": -10.9, "RPBE": -12.5}, "800 °C": {"r²SCAN": -6.6, "r²SCAN+rVV10": -6.5, "PBEsol": -8.1, "RPBE": -9.1}}, "under HF and H₂": {"100 °C": {"r²SCAN": -49.7, "r²SCAN+rVV10": -49.4, "PBEsol": -54.0, "RPBE": -55.3}, "400 °C": {"r²SCAN": -29.3, "r²SCAN+rVV10": -29.1, "PBEsol": -31.7, "RPBE": -32.4}, "800 °C": {"r²SCAN": -19.8, "r²SCAN+rVV10": -19.6, "PBEsol": -21.2, "RPBE": -21.7}}}, "r²SCAN's lowest form": {"form": "The guest lies 1.53 Å from the nearest site, which is one of Ru.", "guest's nearest atoms' distances, Å": {"Ru": [1.97, 1.97], "Ti": [2.23, 2.23, 2.23, 2.23]}, "guest's Bader charge, e": -0.82, "guest's Bader volume, Å³": 7.7, "quanta of the guest's vibrations, meV": [15, 15, 87], "relaxation volume, Å³": 11.9, "strain energy of the fixed cell, eV": 0.07, "atoms around the guest (x y z from it, Å)": "Ru 0.00 1.97 0.00; Ru 0.00 -1.97 0.00; Ti 1.58 0.00 -1.58; Ti -1.58 0.00 -1.58; Ti 1.58 0.00 1.58; Ti -1.58 0.00 1.58; Ru -3.06 -1.56 0.00; Ru 0.00 -1.56 3.06; Ru 0.00 1.56 -3.06; Ru 3.06 1.56 0.00; Ru 0.00 -1.56 -3.06; Ru 3.06 -1.56 0.00; Ru -3.06 1.56 0.00; Ru 0.00 1.56 3.06"}}, "at the Ru vacancy": {"lone vacancy's formation energy, eV": {"r²SCAN": 2.87, "r²SCAN+rVV10": 2.99, "PBEsol": 2.7, "RPBE": 2.5}, "solution energy, with the making of the vacancy, eV": {"from F₂ gas": {"static": {"r²SCAN": -0.06, "r²SCAN+rVV10": -0.06, "PBEsol": 0.08, "RPBE": 0.3}, "with zero-point energies": {"r²SCAN": -0.04, "r²SCAN+rVV10": -0.04, "PBEsol": 0.1, "RPBE": 0.33}}, "from HF, leaving H₂": {"static": {"r²SCAN": 2.76, "r²SCAN+rVV10": 2.76, "PBEsol": 2.88, "RPBE": 3.0}, "with zero-point energies": {"r²SCAN": 2.7, "r²SCAN+rVV10": 2.7, "PBEsol": 2.82, "RPBE": 2.95}}}, "binding energy, eV": {"static": {"r²SCAN": 3.55, "r²SCAN+rVV10": 3.65, "PBEsol": 3.57, "RPBE": 3.35}, "with zero-point energies": {"r²SCAN": 3.55, "r²SCAN+rVV10": 3.65, "PBEsol": 3.57, "RPBE": 3.35}}, "agreement": "r²SCAN, r²SCAN+rVV10, PBEsol and RPBE put the static binding energy from 3.35 to 3.65 eV, a spread of 8% of r²SCAN's value.", "log₁₀ of the vacancies per host atom that would trap half of the guests": {"100 °C": {"r²SCAN": -48.2, "r²SCAN+rVV10": -49.6, "PBEsol": -48.5, "RPBE": -45.4}, "400 °C": {"r²SCAN": -26.8, "r²SCAN+rVV10": -27.6, "PBEsol": -27.0, "RPBE": -25.3}, "800 °C": {"r²SCAN": -16.9, "r²SCAN+rVV10": -17.3, "PBEsol": -17.0, "RPBE": -15.9}}, "in r²SCAN": {"form": "The guest lies 1.13 Å from the nearest site, which is one of Ru. Site with no atom of its own within 0.7 Å: Ru (1.1 Å from the guest).", "guest's nearest atoms' distances, Å": {"Ru": [2.13], "Ti": [2.19, 2.19, 2.19, 2.19]}, "guest's Bader charge, e": -0.82, "guest's Bader volume, Å³": 9.3, "quanta of the guest's vibrations, meV": [33, 33, 48], "relaxation volume, Å³": 0.6, "strain energy of the fixed cell, eV": 0.0, "atoms around the guest (x y z from it, Å)": "Ru 2.13 0.00 0.00; Ti 0.34 -1.53 1.53; Ti 0.34 1.53 -1.53; Ti 0.34 1.53 1.53; Ti 0.34 -1.53 -1.53; Ru -1.15 0.00 3.10; Ru -1.15 -3.10 0.00; Ru -1.15 3.10 0.00; Ru -1.15 0.00 -3.10; Ti -2.64 1.50 1.50; Ti -2.64 -1.50 -1.50; Ti -2.64 -1.50 1.50; Ti -2.64 1.50 -1.50"}}, "at the Ti vacancy": {"lone vacancy's formation energy, eV": {"r²SCAN": 3.86, "r²SCAN+rVV10": 4.02, "PBEsol": 3.63, "RPBE": 3.35}, "solution energy, with the making of the vacancy, eV": {"from F₂ gas": {"static": {"r²SCAN": 2.23, "r²SCAN+rVV10": 2.24, "PBEsol": 2.2, "RPBE": 2.33}, "with zero-point energies": {"r²SCAN": 2.25, "r²SCAN+rVV10": 2.27, "PBEsol": 2.22, "RPBE": 2.36}}, "from HF, leaving H₂": {"static": {"r²SCAN": 5.05, "r²SCAN+rVV10": 5.06, "PBEsol": 5.0, "RPBE": 5.03}, "with zero-point energies": {"r²SCAN": 4.99, "r²SCAN+rVV10": 5.01, "PBEsol": 4.94, "RPBE": 4.97}}}, "binding energy, eV": {"static": {"r²SCAN": 2.25, "r²SCAN+rVV10": 2.37, "PBEsol": 2.38, "RPBE": 2.17}, "with zero-point energies": {"r²SCAN": 2.25, "r²SCAN+rVV10": 2.37, "PBEsol": 2.38, "RPBE": 2.17}}, "agreement": "r²SCAN, r²SCAN+rVV10, PBEsol and RPBE put the static binding energy from 2.17 to 2.38 eV, a spread of 9% of r²SCAN's value.", "log₁₀ of the vacancies per host atom that would trap half of the guests": {"100 °C": {"r²SCAN": -31.3, "r²SCAN+rVV10": -32.9, "PBEsol": -33.0, "RPBE": -30.2}, "400 °C": {"r²SCAN": -17.7, "r²SCAN+rVV10": -18.6, "PBEsol": -18.6, "RPBE": -17.1}, "800 °C": {"r²SCAN": -11.4, "r²SCAN+rVV10": -12.0, "PBEsol": -12.0, "RPBE": -11.0}}, "in r²SCAN": {"form": "The guest lies 1.13 Å from the nearest site, which is one of Ru. Site with no atom of its own within 0.7 Å: Ru (1.1 Å from the guest). An atom of Ru (3.2 Å from the guest) stands on a site of Ti.", "guest's nearest atoms' distances, Å": {"Ru": [2.13], "Ti": [2.14, 2.2, 2.22, 2.22]}, "guest's Bader charge, e": -0.83, "guest's Bader volume, Å³": 9.2, "quanta of the guest's vibrations, meV": [29, 36, 47], "relaxation volume, Å³": -1.7, "strain energy of the fixed cell, eV": 0.0, "atoms around the guest (x y z from it, Å)": "Ru 2.13 -0.01 -0.01; Ti 0.22 1.51 1.51; Ti 0.34 -1.54 -1.54; Ti 0.37 -1.55 1.54; Ti 0.37 1.54 -1.55; Ru -2.52 1.37 1.37; Ru -1.14 -3.10 -0.01; Ru -1.14 -0.01 -3.10; Ti -2.63 -1.39 1.48; Ti -2.63 1.48 -1.39; Ru -1.13 -0.03 3.14; Ru -1.13 3.14 -0.03; Ti -2.66 -1.53 -1.53"}}}, "run_times": ["a perfect crystal, relaxed in r²SCAN in VASP, 4 runs (2 atoms): 64 to 251 s each on 32 vCPUs (AMD EPYC).", "a perfect crystal, relaxed in PBEsol in VASP, 3 runs (2 atoms): 33 to 151 s each on 32 vCPUs (AMD EPYC, Intel Xeon).", "a perfect crystal, relaxed in RPBE in VASP, 3 runs (2 atoms): 52 to 138 s each on 32 vCPUs (AMD EPYC).", "a perfect crystal, relaxed in r²SCAN+rVV10 in VASP, 3 runs (2 atoms): 94 to 262 s each on 32 vCPUs (AMD EPYC, Intel Xeon).", "a reference gas, relaxed in r²SCAN in VASP, with its vibrations, 3 runs (2 atoms): 197 to 355 s each on 16 vCPUs (AMD EPYC, Intel Xeon).", "a reference gas, relaxed in PBEsol in VASP, with its vibrations, 3 runs (2 atoms): 142 to 195 s each on 16 vCPUs (AMD EPYC, Intel Xeon).", "a reference gas, relaxed in RPBE in VASP, with its vibrations, 3 runs (2 atoms): 90 to 153 s each on 16 vCPUs (AMD EPYC).", "a reference gas, relaxed in r²SCAN+rVV10 in VASP, with its vibrations, 3 runs (2 atoms): 550 to 829 s each on 16 vCPUs (AMD EPYC).", "single points in r²SCAN and r²SCAN+rVV10 in VASP, with Bader charges by critic2, and r²SCAN's levels on the fine mesh, 7 runs (107 to 109 atoms): 3,050 to 16,070 s each on 32 vCPUs (AMD EPYC, Intel Xeon).", "a PBEsol single point in VASP, on the coarse mesh, 7 runs (107 to 109 atoms): 968 to 1,558 s each on 16 vCPUs (AMD EPYC, Intel Xeon).", "a RPBE single point in VASP, on the coarse mesh, 7 runs (107 to 109 atoms): 997 to 1,861 s each on 16 vCPUs (AMD EPYC, Intel Xeon).", "a search for forms and paths with the learned potential PET-OMat-S 1.0, which only proposes structures (109 atoms): 326 s on 8 vCPUs (AMD EPYC).", "a search for forms and paths with the learned potential PET-MAD-S 1.6, which only proposes structures (109 atoms): 623 s on 8 vCPUs (AMD EPYC).", "the choice of the next runs, with any further paths from the learned potential PET-OMat-S 1.0, 4 runs: 2 s each on 4 vCPUs (AMD EPYC).", "a r²SCAN single point in VASP, to screen a proposed structure, 11 runs (107 to 109 atoms): 878 to 1,710 s each on 16 vCPUs (AMD EPYC, Intel Xeon).", "a r²SCAN relaxation in VASP, with the guest's force constants, 7 runs (108 to 109 atoms): 2,685 to 6,512 s each on 32 vCPUs (AMD EPYC, Intel Xeon).", "a r²SCAN search for a saddle in VASP, with the guest's force constants and a descent to its ends (109 atoms): 8,339 s on 32 vCPUs (AMD EPYC).", "PBEsol single points in VASP, with and without spin, 4 runs (108 to 109 atoms): 2,092 to 2,696 s each on 16 vCPUs (AMD EPYC).", "a search for single sites' forms with the learned potential PET-MAD-S 1.6, which only proposes structures, 2 runs (107 atoms): 263 to 412 s each on 4 vCPUs (AMD EPYC).", "a search for single sites' forms with the learned potential PET-OMat-S 1.0, which only proposes structures, 2 runs (107 atoms): 197 to 323 s each on 4 vCPUs (AMD EPYC).", "a r²SCAN relaxation in VASP, 2 runs (107 atoms): 891 to 994 s each on 32 vCPUs (Intel Xeon).", "a search for the guest's forms at a vacancy with the learned potential PET-OMat-S 1.0, which only proposes structures, 4 runs (108 atoms): 103 to 167 s each on 8 vCPUs (AMD EPYC, Intel Xeon).", "a search for the guest's forms at a vacancy with the learned potential PET-MAD-S 1.6, which only proposes structures, 2 runs (108 atoms): 139 to 231 s each on 8 vCPUs (AMD EPYC, Intel Xeon)."]}